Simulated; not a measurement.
{"series": "Ordered monolayers: R = dodecyl; bare Ru(10-10); 4.36 molecules per nm²", "what_changes": "the head", "about": "These values are gathered from the members' own records, and the series may have further members that aren't given here. A pair of members is compared in the methods that have both. The methods disagree on it if two put it in opposite orders, each by more than any stated margin, and it's otherwise too close to tell if one is within that margin. Signs are counted likewise. A percentage is null where the mean size is within the margin. Agreement between methods doesn't show that they're right.", "quantities": [{"quantity": "the energy of the equation, per molecule, in eV", "methods_and_checks": ["Plane-wave PAW DFT in VASP 6.6.1, at 0 K with no vibrations. rev-vdW-DF2 relaxed the structures, and r²SCAN+rVV10, optB88-vdW and BEEF-vdW are single points on those. These calculations missed our marks against measured monolayers, as their changes of work function are off by 69 to 87%, mostly too negative, and their energies are unchecked. A second, harder search of 55 random layers found a packing over 0.1 eV lower for 3 of them, by up to 0.3 eV (16%). It moved their changes of work function, which depend strongly on the packing, by about 0.14 eV (12%) on average, and by up to 1.6 eV."], "members": [{"member": "R–COOH → RCOO* + ½ H₂", "rev-vdW-DF2": -2.79, "r²SCAN+rVV10": -2.94, "optB88-vdW": -3.29, "BEEF-vdW": -2.36}, {"member": "R–NH₂ → RNH₂*", "rev-vdW-DF2": -2.19, "r²SCAN+rVV10": -2.32, "optB88-vdW": -2.58, "BEEF-vdW": -1.65}, {"member": "R–PO(OH)₂ → RPO₃H* + ½ H₂", "rev-vdW-DF2": -3.33, "r²SCAN+rVV10": -3.53, "optB88-vdW": -3.86, "BEEF-vdW": -2.78}, {"member": "R–SH → RS* + ½ H₂", "rev-vdW-DF2": -3.35, "r²SCAN+rVV10": -3.49, "optB88-vdW": -3.72, "BEEF-vdW": -2.78}], "agreement": {"margin": 0.1, "all methods": {"on_each_member's_sign": {"agree": 4, "disagree": 0}, "on_each_pair's_order": {"agree": 5, "disagree": 0, "too_close_to_tell": 1}}, "r²SCAN+rVV10 against rev-vdW-DF2": {"on_each_member's_sign": {"agree": 4, "disagree": 0}, "on_each_pair's_order": {"agree": 5, "disagree": 0, "too_close_to_tell": 1}, "mean_difference": -0.155, "mean_absolute_difference_as_percent_of_the_mean_size": 5.3, "mean_absolute_difference_in_changes_between_members_as_percent_of_their_mean_size": 5.5}, "optB88-vdW against rev-vdW-DF2": {"on_each_member's_sign": {"agree": 4, "disagree": 0}, "on_each_pair's_order": {"agree": 5, "disagree": 0, "too_close_to_tell": 1}, "mean_difference": -0.448, "mean_absolute_difference_as_percent_of_the_mean_size": 15.4, "mean_absolute_difference_in_changes_between_members_as_percent_of_their_mean_size": 14.7}, "BEEF-vdW against rev-vdW-DF2": {"on_each_member's_sign": {"agree": 4, "disagree": 0}, "on_each_pair's_order": {"agree": 5, "disagree": 0, "too_close_to_tell": 1}, "mean_difference": 0.523, "mean_absolute_difference_as_percent_of_the_mean_size": 17.9, "mean_absolute_difference_in_changes_between_members_as_percent_of_their_mean_size": 10.7}}}, {"quantity": "the change of work function, in eV", "methods_and_checks": ["Plane-wave PAW DFT in VASP 6.6.1, at 0 K with no vibrations. rev-vdW-DF2 relaxed the structures, and r²SCAN+rVV10, optB88-vdW and BEEF-vdW are single points on those. These calculations missed our marks against measured monolayers, as their changes of work function are off by 69 to 87%, mostly too negative, and their energies are unchecked. A second, harder search of 55 random layers found a packing over 0.1 eV lower for 3 of them, by up to 0.3 eV (16%). It moved their changes of work function, which depend strongly on the packing, by about 0.14 eV (12%) on average, and by up to 1.6 eV."], "members": [{"member": "R–COOH → RCOO* + ½ H₂", "rev-vdW-DF2": -1.41, "r²SCAN+rVV10": -1.38, "optB88-vdW": -1.37, "BEEF-vdW": -1.21}, {"member": "R–NH₂ → RNH₂*", "rev-vdW-DF2": -2.87, "r²SCAN+rVV10": -2.91, "optB88-vdW": -2.86, "BEEF-vdW": -2.8}, {"member": "R–PO(OH)₂ → RPO₃H* + ½ H₂", "rev-vdW-DF2": -1.55, "r²SCAN+rVV10": -1.47, "optB88-vdW": -1.51, "BEEF-vdW": -1.34}, {"member": "R–SH → RS* + ½ H₂", "rev-vdW-DF2": -1.1, "r²SCAN+rVV10": -1.01, "optB88-vdW": -1.07, "BEEF-vdW": -0.92}], "agreement": {"margin": 0.3, "all methods": {"on_each_member's_sign": {"agree": 4, "disagree": 0}, "on_each_pair's_order": {"agree": 4, "disagree": 0, "too_close_to_tell": 2}}, "r²SCAN+rVV10 against rev-vdW-DF2": {"on_each_member's_sign": {"agree": 4, "disagree": 0}, "on_each_pair's_order": {"agree": 5, "disagree": 0, "too_close_to_tell": 1}, "mean_difference": 0.04, "mean_absolute_difference_as_percent_of_the_mean_size": 3.5, "mean_absolute_difference_in_changes_between_members_as_percent_of_their_mean_size": 8.1}, "optB88-vdW against rev-vdW-DF2": {"on_each_member's_sign": {"agree": 4, "disagree": 0}, "on_each_pair's_order": {"agree": 4, "disagree": 0, "too_close_to_tell": 2}, "mean_difference": 0.03, "mean_absolute_difference_as_percent_of_the_mean_size": 1.7, "mean_absolute_difference_in_changes_between_members_as_percent_of_their_mean_size": 1.8}, "BEEF-vdW against rev-vdW-DF2": {"on_each_member's_sign": {"agree": 4, "disagree": 0}, "on_each_pair's_order": {"agree": 4, "disagree": 0, "too_close_to_tell": 2}, "mean_difference": 0.165, "mean_absolute_difference_as_percent_of_the_mean_size": 9.5, "mean_absolute_difference_in_changes_between_members_as_percent_of_their_mean_size": 8.1}}}]}